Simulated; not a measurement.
{"formula": "FrRb2H3", "space_group": "P-3m1", "property": "effective masses", "method": {"name": "r²SCAN+rVV10 without spin–orbit coupling or phonons, as the bare bands' conductivity masses, averaged over each edge's carriers at 300 K", "program": "The DFT code and BoltzTraP2 26.3.1", "known_error": "In our tests against HSE06 with spin–orbit coupling, r²SCAN's mean masses were 8% off for the electrons of 12 semiconductors and 13% off for the holes of nine, which were mostly too light."}, "notes": ["A carrier's mass is the harmonic mean over directions.", "The distance to the next band is the least at one k-point, among the states within 0.1 eV of the edge.", "Spin–orbit coupling on its heavy atoms can change the masses markedly.", "The remaining notes are on the crystal's structure and ground state.", "Nearly all the compounds of Fr from which the hull is built are copies of like elements' compounds, so a missing competing phase is likelier than usual.", "The gap in r²SCAN+rVV10 is typically 20 to 30% too narrow, by our tests."], "structure": {"cell": {"a": 4.307, "c": 10.609}, "sites": [["Fr", "1a", 0, 0, 0], ["Rb", "2d", "1/3", "2/3", 0.3414], ["H", "1b", 0, 0, 0.5], ["H", "2d", "1/3", "2/3", 0.8148]], "relaxed_in": "r²SCAN+rVV10", "starting_structure": "a guess, made by putting other elements into another crystal's structure, with its cell estimated from like compounds, by learned potentials and a fit to DFT's volumes"}, "values": {"electron_mass_mₑ": 0.48, "electron_masses_by_direction_mₑ": {"in the ab plane": 0.43, "along c": 0.63}, "electron_density_of_states_mass_mₑ": 1.2, "effective_density_of_conduction_states_at_300_K_per_cm3": 3.2e+19, "conduction_bottom_at": "L", "distance_to_the_next_conduction_band_eV": 1.12, "hole_mass_mₑ": 0.82, "hole_masses_by_direction_mₑ": {"in the ab plane": 1.2, "along c": 0.51}, "hole_density_of_states_mass_mₑ": 0.92, "effective_density_of_valence_states_at_300_K_per_cm3": 2.2e+19, "valence_top_at": "A", "distance_to_the_next_valence_band_eV": 0.6}, "ground_state": {"method": "r²SCAN+rVV10", "program": "dft", "energy_above_hull_meV_per_atom": 6, "magnetic_order": "none"}, "notes_on_the_results": {"notes": ["The conduction band comes within 0.02 eV of its bottom at A too."]}, "run_times": {"this_property": ["r²SCAN+rVV10 single point with band energies (6 atoms, 81 k-points, bands at 50 k-points): 15 s on 4 vCPUs (Intel Xeon).", "r²SCAN+rVV10 single point with band energies, 4 runs (6 atoms, 81 k-points): from 4 s (bands at 192 k-points) to 7 s (bands at 226 k-points) on 16 vCPUs, summing to 19 s.", "BoltzTraP2, band interpolation and Boltzmann transport (6 atoms, 3 bands, 448 irreducible k-points): 7 s on 4 vCPUs (AMD EPYC).", "Together these used 6.5 vCPU-minutes."]}}